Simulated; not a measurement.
{"formula": "MnPt5Sn", "space_group": "P4/mmm", "property": "orbital make-up of the electronic states", "method": {"name": "r²SCAN, with Löwdin's projections of the states", "program": "our DFT code", "known_error": "In our tests on 61 crystals, our DFT code and VASP agreed within 0.05 eV on a centre and 1 point on a share nine times in ten, but another choice of orbitals often changes a share by 10 to 60% of itself, and typically moves a centre by 0.1 eV, or by 0.3 for an early metal's d and 0.7 for a metal's p."}, "notes": ["Our DFT code projects the states on free atoms' orbitals, made orthogonal by Löwdin's method, and our own script averages over energy, so counts and shares are approximate.", "A shell's centre is the mean energy of the middle 80% of its filled states, over all its element's atoms, and its marks are the means around their 10% and 90% points. Its count includes its share of the bonds, so a formally empty shell has one too.", "Energies are from the Fermi level, and states are counted down to −12 eV, or −17 for Sn 5s and Sn 5p. A shell may have gaps between its marks, so its centre is a mean and needn't be a level. Weight in a distant band can pull a mark far out, and the centre too.", "Densities of states are of both spins, and are converged to about 5%, except beside narrow peaks and in dips. Those at the Fermi level are averaged over about 0.1 eV, so beside a steep edge they take in its tail.", "The rest of the states lies in shells that aren't named, such as most elements' outer s, or in no orbital, as between the atoms. Most metals' empty p shells aren't projected on, so their neighbours' counts and shares take in part of that weight.", "These states are calculated without spin–orbit coupling, which would split Pt 5d and Sn 5p.", "The remaining notes are on the crystal's structure and ground state.", "r²SCAN can give a metal moments that are too large, or that the real one lacks, and can choose the wrong order."], "values": {"filled_shells": {"Mn 3d": {"electrons_per_atom": 5.5, "centre_eV": -2.86, "lower_mark_eV": -5.2, "upper_mark_eV": -0.9}, "Pt 5d": {"electrons_per_atom": 9.0, "centre_eV": -3.19, "lower_mark_eV": -5.6, "upper_mark_eV": -0.9}, "Sn 5s": {"electrons_per_atom": 1.4, "centre_eV": -8.09, "lower_mark_eV": -9.9, "upper_mark_eV": -2.8}, "Sn 5p": {"electrons_per_atom": 2.6, "centre_eV": -3.89, "lower_mark_eV": -6.9, "upper_mark_eV": -0.9}}, "states_at_the_fermi_level_per_eV_per_atom": 0.51, "mean_states_per_eV_per_atom_in_ranges_from_the_fermi_level": {"−1.5 to 0 eV": 1.03, "−0.3 to 0 eV": 0.62, "0 to 0.3 eV": 0.45, "0 to 1.5 eV": 0.33}, "shares_at_the_fermi_level_percent": {"Pt 5d": 71, "Sn 5p": 7, "Mn 3d": 6, "Sn 5s": 2, "the rest": 15}, "states_at_the_fermi_level_per_eV_per_atom_of_its_element": {"Mn 3d": 0.21, "Pt 5d": 0.51, "Sn 5s": 0.055, "Sn 5p": 0.23}}, "structure": {"cell": {"a": 3.911, "c": 7.707}, "sites": [["Mn", "1a", 0, 0, 0], ["Pt", "1c", 0.5, 0.5, 0], ["Pt", "4i", 0, 0.5, 0.2544], ["Sn", "1d", 0.5, 0.5, 0.5]], "relaxed_in": "r²SCAN", "starting_structure": "a guess, made by putting other elements into a structure that a learned potential had relaxed, and scaling its cell"}, "ground_state": {"method": "r²SCAN", "program": "our DFT code", "energy_above_hull_meV_per_atom": 34, "magnetic_order": "ferromagnetic"}, "notes_on_the_results": {"notes": ["Within 1.5 eV of the Fermi level the density of states, per eV and atom and averaged over about 0.1 eV, is highest (1.58) at the lower end of that range. Within 1.5 eV of the Fermi level it is lowest (0.21) at +0.70 eV."]}, "run_times": {"this_property": ["Our DFT code, r²SCAN single point with density of states (7 atoms, 405 k-points, 2,601-point k-mesh for the density of states, spin-polarised): 33 s on 16 vCPUs (AMD EPYC)."]}}